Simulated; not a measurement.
{"material": "R-3 SbI₃(0001) on R-3m GeSb₂Te₄(0001)", "family": "junctions of semiconductors and insulators", "design": {"substrate": "GeSb2Te4", "film": "SbI3", "fit": 1}, "method": "One abrupt interface between two stoichiometric slabs in vacuum, at 0 K, with the film strained to the substrate. Indices are on the axes of each space group's standard setting. Each crystal was relaxed beforehand in r²SCAN+rVV10 in VASP. The learned potential PET-MAD ranked its faces and endings, and with D3 chose the arrangement, and but for magnetic metals and some other magnets set the film's thinning and inner displacements and each slab's far face, which DFT holds as they are. r²SCAN+rVV10 in our DFT code (PAW, 480 eV, dipole correction) relaxed up to 6 Å on each side of the interface, and the same atoms of each slab alone, for up to three pairs of endings. The values are those of the pair with the highest work of separation less the cost of its two cuts, which is the potential's less what the bare slabs gain in DFT. Band edges are those of the unstrained bulk crystals in HSE06, plus any spin–orbit shift, lined up by the atoms' potentials in each slab's middle, and followed to the interface along any field there. The spin–orbit shifts of GeSb₂Te₄ are HSE06's own, on that build. They're how far the whole zone's edges move, against the mean potential, when the coupling is turned on. The spin–orbit shifts of SbI₃ are from r²SCAN in VASP.", "check_against_measurements": {"summary": "The valence offsets were compared with published measurements on 103 pairs, whatever face was measured, and the conduction offsets on 40, many of them derived from measured gaps. They were 0.91 and 0.93 eV off (root mean square). Half of the valence offsets were within 0.38 eV, but 19 missed by over 1 eV, and the worst by 3.9 eV. Sorted afterwards, those with a face that is said to be made neutral by a partly filled plane, or with a warning of a field, did no better than predicting no change, and those with a gap of over 6 eV were about 1.2 eV off. The work and the dipole are unchecked. About a fifth of the library was added after this comparison: most of its magnets, ordered alloys and semimetals, every crystal of over 24 atoms, and those with Pr, Nd or a noble gas.", "properties": {"valence offset": {"bar": "missed, with a mean error in a change of 0.92 eV, against a bar of 0.35 and 1.76 for predicting no change", "least_change_taken_as_resolved": "0.95 eV"}, "conduction offset": {"bar": "missed, with a mean error in a change of 0.70 eV, against a bar of 0.35 and 1.42 for predicting no change", "least_change_taken_as_resolved": "0.95 eV"}}}, "known_limit": "Our DFT code often warns that a k-mesh, which is shifted off Γ, lacks the crystal's symmetry. For 107 bulk crystals with that warning, the HSE06 gaps were within 0.1 eV of VASP's. Its effect on the slabs is untested.", "warnings": ["GeSb₂Te₄ is a small ordered cell, which stands for a crystal whose mixed atoms are usually disordered. Its gap and band edges may differ from a random one's by a few tenths of an eV.", "Nothing tests how far the two crystals would react in time, or whether this interface could be grown. Other faces, endings or oxygen contents can give very different values."], "caution": "Some of these results are doubtful; see the notes after them.", "substrate": {"formula": "GeSb2Te4", "space_group": "R-3m", "lattice_lengths_A": [4.26, 4.26, 41.25], "face": "(0001)", "cells_in_the_ending": 1, "outer_planes_before_relaxing": "Te, Sb at 1.7 Å", "on_the_relaxed_bare_face": "each element's outermost atom lies at a depth of 0.0 Å for Te, 1.7 Å for Sb and 5.4 Å for Ge", "hse06_gap_eV": 0.12, "r2scan_rvv10_gap_without_spin_orbit_coupling_eV": 0.31, "spin_orbit_coupling_included": true, "bare_ionisation_energy_eV": 4.58, "bare_electron_affinity_eV": 4.46}, "film": {"formula": "SbI3", "space_group": "R-3", "lattice_lengths_A": [7.431, 7.431, 20.74], "face": "(0001)", "cells_in_the_ending": 1, "outer_planes_before_relaxing": "I₃, Sb₂ at 1.8 Å", "on_the_relaxed_bare_face": "each element's outermost atom lies at a depth of 0.0 Å for I and 1.8 Å for Sb", "note": "The lattice lengths are the unstrained crystal's, and the bare levels the strained film's.", "hse06_gap_eV": 2.19, "r2scan_rvv10_gap_without_spin_orbit_coupling_eV": 2.27, "spin_orbit_coupling_included": true, "bare_ionisation_energy_eV": 6.24, "bare_electron_affinity_eV": 4.06}, "fit": "1 cell of SbI₃(0001) on 3 of GeSb₂Te₄(0001), with [11-20] along [10-10], in 47.1 Å² and 66 atoms; the film is strained by −0.7% and −0.7% in the plane and +0.7% along its normal", "values": {"valence_offset_eV": -1.7, "conduction_offset_eV": 0.36, "work_of_separation_J_per_m2": 0.26, "shortest_distance_across_A": 4.08, "interface_dipole_eV": -0.04, "alignment": "straddling (type I), with the lower conduction edge in GeSb₂Te₄ and the higher valence edge in GeSb₂Te₄"}, "standard_errors": {}, "definitions": {"valence_offset_eV": "The film's valence edge less the substrate's.", "conduction_offset_eV": "The film's conduction edge less the substrate's.", "work_of_separation_J_per_m2": "The energy to part the interface into two relaxed slabs, with the film still strained.", "shortest_distance_across_A": "The shortest distance between an atom of the substrate and one of the film.", "interface_dipole_eV": "How far joining raises the film's levels against the substrate's, from where a common vacuum level puts them."}, "search": ["the learned potential PET-MAD, with D3's dispersion, relaxed 32 placings, and has a work of separation of 0.27 J/m² for this one", "GeSb₂Te₄ ends, before relaxing and in one cell of its face, in Te, Sb at 1.7 Å", "SbI₃ ends, before relaxing and in one cell of its face, in I₃, Sb₂ at 1.8 Å"], "other_endings": [], "bonding": "shortest distance across 4.08 Å (I–Te, the film's atom first); contacts within 1.17 times their covalent radii and 0.7 Å of both atoms' shortest: none", "structure": {"cell_A": [[0.0, 7.378, 0.0], [-6.39, -3.689, 0.0], [0.0, 0.0, 60.48]], "symbols": "Te Sb Te Ge Te Sb Te Te Sb Te Ge Te Sb Te Te Sb Te Ge Te Sb Te Te Sb Te Ge Te Sb Te Te Sb Te Ge Te Sb Te Te Sb Te Ge Te Sb Te I I I Sb Sb I I I I I I Sb Sb I I I I I I Sb Sb I I I", "substrate_atoms": 42, "positions_from_the_learned_potential_A": [[-4.26, 2.46, 7.71], [-2.12, 1.23, 9.4], [-4.26, 0.0, 11.42], [-4.26, 2.46, 13.07], [-2.13, 1.23, 14.76], [-2.13, 3.69, 16.77], [-4.26, 2.46, 18.47], [-2.13, 1.23, 21.42], [-4.26, 0.0, 23.12], [-4.26, 2.46, 25.13], [-2.13, 1.23, 26.82], [-2.13, 3.69, 28.46], [-4.26, 2.46, 30.49], [-2.13, 1.23, 32.18], [-6.39, -1.23, 7.71], [-4.25, 4.92, 9.4], [-6.39, -3.69, 11.42], [-6.39, -1.23, 13.07], [-4.26, 4.92, 14.76], [-4.26, -0.0, 16.77], [-6.39, -1.23, 18.47], [-4.26, -2.46, 21.42], [-6.39, -3.69, 23.12], [-6.39, -1.23, 25.13], [-4.26, -2.46, 26.82], [-4.26, 0.0, 28.46], [-0.01, 2.46, 30.49], [-4.27, -2.45, 32.19], [-2.13, 6.15, 7.71], [-6.38, 1.23, 9.4], [-2.13, 3.69, 11.42], [-2.13, 6.15, 13.07], [-0.0, 4.92, 14.76], [-0.0, 7.38, 16.77], [-2.13, 6.15, 18.47], [-0.0, 4.92, 21.42], [-2.13, 3.69, 23.12], [-2.13, -1.23, 25.13], [-0.0, 4.92, 26.82], [-0.0, 0.0, 28.47], [-2.13, 6.15, 30.49], [-0.0, 4.93, 32.19], [-4.27, 2.47, 52.77], [-6.38, -1.24, 52.77], [-2.14, 6.13, 52.77], [-4.25, 4.91, 51.02], [-6.39, 1.22, 50.98], [-6.38, 3.66, 49.23], [-4.28, -0.0, 49.23], [-2.12, 3.7, 49.23], [-2.15, -1.22, 45.89], [-4.23, 2.45, 45.88], [-0.01, 2.42, 45.88], [-2.13, 1.21, 44.13], [-4.26, 4.91, 44.07], [-4.25, -0.03, 42.32], [-2.16, 3.68, 42.32], [-6.38, -3.67, 42.31], [-0.01, 2.47, 38.99], [-2.12, 6.14, 38.99], [-4.28, 2.44, 38.99], [-0.01, 4.92, 37.24], [-2.14, 1.23, 37.22], [-2.15, 3.68, 35.45], [-0.0, 0.01, 35.45], [-4.26, -0.01, 35.45]], "relaxed_positions_A": [[-4.26, 2.46, 7.71], [-2.12, 1.23, 9.4], [-4.26, 0.0, 11.42], [-4.26, 2.46, 13.07], [-2.13, 1.23, 14.76], [-2.13, 3.69, 16.77], [-4.26, 2.46, 18.47], [-2.13, 1.23, 21.42], [-4.26, 0.0, 23.12], [-4.26, 2.46, 25.13], [-2.13, 1.23, 26.82], [-2.13, 3.69, 28.49], [-4.26, 2.46, 30.5], [-2.13, 1.23, 32.18], [-6.39, -1.23, 7.71], [-4.25, 4.92, 9.4], [-6.39, -3.69, 11.42], [-6.39, -1.23, 13.07], [-4.26, 4.92, 14.76], [-4.26, 0.0, 16.77], [-6.39, -1.23, 18.47], [-4.26, -2.46, 21.42], [-6.39, -3.69, 23.12], [-6.39, -1.23, 25.13], [-4.26, -2.46, 26.82], [-4.26, 0.0, 28.49], [-0.0, 2.46, 30.5], [-4.26, -2.46, 32.2], [-2.13, 6.15, 7.71], [-6.38, 1.23, 9.4], [-2.13, 3.69, 11.42], [-2.13, 6.15, 13.07], [0.0, 4.92, 14.76], [0.0, 7.38, 16.77], [-2.13, 6.15, 18.47], [0.0, 4.92, 21.42], [-2.13, 3.69, 23.12], [-2.13, -1.23, 25.13], [0.0, 4.92, 26.82], [-0.0, 0.0, 28.49], [-2.13, 6.15, 30.5], [-0.0, 4.92, 32.19], [-4.27, 2.47, 52.83], [-6.38, -1.24, 52.82], [-2.14, 6.13, 52.82], [-4.26, 4.91, 51.07], [-6.39, 1.22, 51.04], [-6.38, 3.66, 49.28], [-4.28, -0.0, 49.28], [-2.12, 3.7, 49.28], [-2.15, -1.21, 45.94], [-4.23, 2.45, 45.94], [-0.02, 2.42, 45.94], [-2.13, 1.22, 44.18], [-4.26, 4.91, 44.12], [-4.25, -0.03, 42.37], [-2.16, 3.68, 42.37], [-6.38, -3.67, 42.36], [-0.02, 2.48, 39.02], [-2.11, 6.15, 39.02], [-4.28, 2.44, 39.02], [-0.01, 4.92, 37.25], [-2.14, 1.23, 37.22], [-2.13, 3.67, 35.46], [-0.03, -0.0, 35.46], [-4.26, 0.01, 35.46]], "largest_force_eV_per_A": 0.034}, "notes_on_the_results": {"warnings": ["Spin–orbit coupling may close or invert GeSb₂Te₄'s gap, so its edges may be out by a few tenths of an eV.", "The comparison with measurements had no search of the whole zone, and took every spin–orbit shift from r²SCAN, so it doesn't test how the edges of GeSb₂Te₄ are found here."]}, "run_times": ["structure search with the learned potential PET-MAD and D3 (66 atoms): 107 s on 16 vCPUs (AMD EPYC).", "r²SCAN+rVV10 potentials and edges of a bulk crystal in our DFT code, 2 runs (7 to 8 atoms): 7 to 18 s each on 16 vCPUs (AMD EPYC, Intel Xeon).", "HSE06 band edges of a bulk crystal in our DFT code, 2 runs (7 to 8 atoms): 31 to 41 s each on 16 vCPUs (AMD EPYC, Intel Xeon).", "r²SCAN+rVV10 relaxation of a slab in our DFT code, 3 runs (24 to 66 atoms): 48 to 252 s each on 16 vCPUs (Intel Xeon).", "r²SCAN+rVV10 single point of a slab in our DFT code, 3 runs (24 to 66 atoms): 35 to 174 s each on 16 vCPUs (Intel Xeon).", "HSE06 band edges of GeSb₂Te₄, at listed points and over the zone, in our DFT code (7 atoms): 35 s on 16 vCPUs (Intel Xeon).", "HSE06 band edges of GeSb₂Te₄ over the zone, without and with spin–orbit coupling, each started from r²SCAN, in our DFT code (7 atoms): 131 s on 16 vCPUs (Intel Xeon).", "HSE06 band edges of SbI₃, at listed points and over the zone, in our DFT code (8 atoms): 31 s on 16 vCPUs (AMD EPYC)."]}